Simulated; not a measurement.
{"formula": "Zr3Cu6Ga5", "space_group": "Immm", "property": "Bader charges", "method": {"name": "r²SCAN, with Bader's analysis of the density", "program": "our DFT code", "known_error": "In our tests on over 100 crystals, our DFT code's and VASP's mean charges of an element differed by 0.01 e in the median, and by about 0.3 e at most, in perchlorates, where our DFT code's match a calculation with all the electrons."}, "notes": ["Sites are numbered by element in the order of the structure's list, and are given only where an element's atoms differ by 0.05 e or more.", "A Bader charge is not an oxidation state: in a salt it's usually smaller, and in an alloy it also counts how the atoms share the space.", "Our own script averages the atoms' charges, and gives any maximum of the density on a bond between two like atoms of a non-metal or metalloid to those atoms.", "Electrons between the atoms, as in an electride, count as an atom's unless the density has a maximum there."], "structure": {"cell": {"a": 4.048, "b": 8.731, "c": 11.89}, "sites": [["Zr", "2a", 0, 0, 0], ["Zr", "4i", 0, 0, 0.3005], ["Cu", "4h", 0, 0.1825, 0.5], ["Cu", "8l", 0, 0.2806, 0.1356], ["Ga", "2d", 0.5, 0, 0.5], ["Ga", "8l", 0, 0.3594, 0.3409]], "relaxed_in": "r²SCAN", "starting_structure": "a guess, made by putting other elements into another crystal's structure, and relaxing or resizing it with learned potentials"}, "values": {"mean_charges_e": {"Zr": 1.57, "Cu": -0.47, "Ga": -0.38}, "charges_of_unlike_sites_e": {"Cu1": -0.33, "Cu2": -0.54, "Ga1": -0.07, "Ga2": -0.45}, "mean_basin_volumes_Å3": {"Zr": 14.8, "Cu": 14.2, "Ga": 16.1}}, "ground_state": {"method": "r²SCAN", "program": "our DFT code", "energy_above_hull_meV_per_atom": 8, "magnetic_order": "none"}, "run_times": {"this_property": ["Our DFT code, r²SCAN single point with Bader charges (14 atoms, 432 k-points): 31 s on 16 vCPUs (Intel Xeon)."]}}